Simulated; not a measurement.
{"material": "Im-3m Nb(100) on R-3 CaMgC₂O₆(10-14)", "family": "metals on semiconductors and insulators", "design": {"substrate": "CaMgC2O6", "film": "Nb", "fit": 1}, "method": "One abrupt interface between two stoichiometric slabs in vacuum, at 0 K, with the film strained to the substrate. Indices are on the axes of each space group's standard setting. Each crystal was relaxed beforehand in r²SCAN+rVV10 in VASP. The learned potential PET-MAD ranked its faces and endings, and with D3 chose the arrangement, and but for magnetic metals and some other magnets set the film's thinning and inner displacements and each slab's far face, which DFT holds as they are. r²SCAN+rVV10 in our DFT code (PAW, 480 eV, dipole correction) relaxed up to 6 Å on each side of the interface, and the same atoms of each slab alone, for up to three pairs of endings. The values are those of the pair with the highest work of separation less the cost of its two cuts, which is the potential's less what the bare slabs gain in DFT. Band edges are those of the unstrained bulk crystals in HSE06, plus any spin–orbit shift from r²SCAN in VASP, lined up by the atoms' potentials in each slab's middle, and followed to the interface along any field there.", "check_against_measurements": {"summary": "The barriers were compared with published measurements on 249 pairs, whatever face was measured and with a pair's two barriers related by its measured gap, and were 0.45 eV off for electrons and 0.53 for holes (root mean square), with the largest misses on wide gaps. Their differences between two substrates under one metal beat predicting none, though for electrons only narrowly without the gaps of over 5 eV, but those between two metals on one substrate didn't: they were 0.44 eV off against 0.38, though 70% of those measured at 0.2 eV or more had the right sign. The works were compared with those of 62 pairs, mostly from liquid drops on ceramics or glass and then raised by 28% (the median by which the solid metals' calculated surface energies exceed their liquids' measured surface tensions), and were 0.76 J/m² too high on average, most of all on nitrides, SiC and diamond, and their differences were worse than predicting none (1.04 against 0.54 J/m²). The dipole is unchecked. Where two metals' barriers were calculated to differ by 0.65 eV or more, the measured difference was typically a third of that, so a ranking of metals is the calculation's, and may not hold in real contacts. The 25 electron barriers that were calculated at 0.6 eV or less, with 1.5 eV or more for holes, were 0.5 eV too low on average. About a fifth of the library was added after this comparison: most of its magnets, ordered alloys and semimetals, every crystal of over 24 atoms, and those with Pr, Nd or a noble gas. Eleven electron barriers with those metals, seven of them Cr's, were then 0.77 eV off, or 0.43 without Cr on BN, which was 2.2 eV too low. Three more were stopped unfinished.", "properties": {"electron barrier": {"bar": "missed, with an error in a change of substrate of 0.63 eV, against a bar of 0.40 and 1.31 for predicting no change", "least_change_taken_as_resolved": "0.65 eV"}, "hole barrier": {"bar": "missed, with an error in a change of substrate of 0.80 eV, against a bar of 0.40 and 1.71 for predicting no change", "least_change_taken_as_resolved": "0.8 eV"}}, "failed": {"a barrier's change between two metals on one substrate": "an error of 0.44 eV, against a bar of 0.40 and 0.38 for predicting no change", "work of separation": "an error in a change of 1.04 J/m², against a bar of 0.45 and 0.54 for predicting no change"}}, "known_limit": "Against measurements of liquid metals on crystals with a gap, this method's works of separation did worse than predicting no change. They are those of ideal, clean faces, and can be many times the measured ones, above all on diamond, SiC and nitrides. Our DFT code often warns that a k-mesh, which is shifted off Γ, lacks the crystal's symmetry. For 107 bulk crystals with that warning, the HSE06 gaps were within 0.1 eV of VASP's. Its effect on the slabs is untested.", "warnings": ["Nothing tests whether the two crystals would react, or whether this interface could be grown. Other faces, endings or oxygen contents can give very different values."], "substrate": {"formula": "CaMgC2O6", "space_group": "R-3", "lattice_lengths_A": [4.799, 4.799, 15.788], "face": "(10-14)", "cells_in_the_ending": 1, "outer_planes_before_relaxing": "O₂, CaMgC₂O₂ at 0.9 Å, O₂ at 1.7 Å, O₂ at 3.0 Å", "hse06_gap_eV": 7.2, "r2scan_rvv10_gap_without_spin_orbit_coupling_eV": 5.84, "spin_orbit_coupling_included": false, "bare_ionisation_energy_eV": 7.98, "bare_electron_affinity_eV": 0.78}, "film": {"formula": "Nb", "space_group": "Im-3m", "lattice_lengths_A": [3.294, 3.294, 3.294], "face": "(100)", "cells_in_the_ending": 1, "outer_planes_before_relaxing": "Nb, Nb at 1.6 Å", "note": "The lattice lengths are the unstrained crystal's, and the bare levels the strained film's.", "bare_work_function_eV": 3.63}, "fit": "10 cells of Nb(100) on 3 of CaMgC₂O₆(10-14), with [02-1] along [20-2-1], in 110.0 Å² and 280 atoms; the film is strained by +3.8% and −2.3% in the plane and −0.7% along its normal", "values": {"electron_barrier_eV": 1.99, "hole_barrier_eV": 5.21, "work_of_separation_J_per_m2": 0.87, "shortest_distance_across_A": 2.13, "interface_dipole_eV": 0.86}, "standard_errors": {}, "definitions": {"electron_barrier_eV": "The substrate's conduction edge less the Fermi level.", "hole_barrier_eV": "The Fermi level less the substrate's valence edge.", "work_of_separation_J_per_m2": "The energy to part the interface into two relaxed slabs, with the film still strained.", "shortest_distance_across_A": "The shortest distance between an atom of the substrate and one of the film.", "interface_dipole_eV": "How far joining raises the film's levels against the substrate's, from where a common vacuum level puts them."}, "search": ["the learned potential PET-MAD, with D3's dispersion, relaxed 32 placings, and has a work of separation of 1.18 J/m² for this one", "CaMgC₂O₆ ends, before relaxing and in one cell of its face, in O₂, CaMgC₂O₂ at 0.9 Å, O₂ at 1.7 Å, O₂ at 3.0 Å"], "other_endings": [], "bonding": "shortest distance across 2.13 Å (Nb–O, the film's atom first); contacts within 1.17 times their covalent radii and 0.7 Å of both atoms' shortest: Nb–O 8.2 per nm² at 2.13–2.64 Å, Nb–C 1.8 per nm² at 2.30–2.70 Å, Nb–Mg 1.8 per nm² at 3.37–3.38 Å", "structure": {"cell_A": [[0.0, 7.642, 0.0], [-14.398, 0.0, 0.0], [0.0, 0.0, 44.8]], "symbols": "O O C O Ca Mg O C O O O O C O Ca Mg O C O O O O C O Ca Mg O C O O O O C O Ca Mg O C O O O O C O Ca Mg O C O O O O C O Ca Mg O C O O O O C O Ca Mg O C O O O O C O Ca Mg O C O O O O C O Ca Mg O C O O O O C O Ca Mg O C O O O O C O Ca Mg O C O O O O C O Ca Mg O C O O O O C O Ca Mg O C O O O O C O Ca Mg O C O O O O C O Ca Mg O C O O O O C O Ca Mg O C O O O O C O Ca Mg O C O O O O C O Ca Mg O C O O O O C O Ca Mg O C O O O O C O Ca Mg O C O O O O C O Ca Mg O C O O Nb Nb Nb Nb Nb Nb Nb Nb Nb Nb Nb Nb Nb Nb Nb Nb Nb Nb Nb Nb Nb Nb Nb Nb Nb Nb Nb Nb Nb Nb Nb Nb Nb Nb Nb Nb Nb Nb Nb Nb Nb Nb Nb Nb Nb Nb Nb Nb Nb Nb Nb Nb Nb Nb Nb Nb Nb Nb Nb Nb Nb Nb Nb Nb Nb Nb Nb Nb Nb Nb", "substrate_atoms": 210, "positions_from_the_learned_potential_A": [[-7.64, 5.86, 7.26], [-6.27, 2.17, 7.4], [-7.12, 6.81, 7.91], [-8.38, 2.72, 7.93], [-4.76, 4.79, 8.05], [-4.77, 1.05, 8.17], [-5.82, 6.94, 7.94], [-7.1, 2.84, 8.09], [-7.85, 7.63, 8.6], [-6.66, 3.7, 8.96], [-5.29, 1.31, 10.1], [-8.83, 5.15, 10.25], [-4.78, 2.21, 10.86], [-6.07, 5.79, 10.86], [-7.22, 0.21, 10.89], [-7.19, 4.05, 10.9], [-8.31, 2.31, 10.95], [-4.8, 5.87, 10.99], [-5.55, 2.96, 11.56], [-9.08, 6.71, 11.81], [-7.71, 4.35, 12.89], [-6.43, 0.5, 13.14], [-7.2, 5.22, 13.7], [-8.48, 1.14, 13.75], [-4.8, 3.23, 13.78], [-4.8, 7.05, 13.78], [-5.92, 5.32, 13.81], [-7.2, 1.24, 13.87], [-7.97, 5.96, 14.42], [-6.69, 2.11, 14.67], [-5.31, 7.36, 15.75], [-8.83, 3.51, 16.0], [-4.8, 0.59, 16.56], [-6.08, 4.15, 16.61], [-7.2, 6.24, 16.64], [-7.2, 2.42, 16.64], [-8.32, 0.69, 16.67], [-4.8, 4.25, 16.73], [-5.57, 1.33, 17.28], [-9.09, 5.12, 17.53], [-7.71, 2.74, 18.62], [-6.43, 6.53, 18.87], [-7.2, 3.61, 19.42], [-8.48, 7.17, 19.47], [-4.8, 1.61, 19.5], [-4.8, 5.44, 19.5], [-5.92, 3.7, 19.53], [-7.2, 7.27, 19.59], [-7.97, 4.34, 20.14], [-6.69, 0.49, 20.39], [-5.28, 5.78, 21.54], [-8.89, 1.88, 21.8], [-4.81, 6.64, 22.35], [-6.09, 2.53, 22.32], [-7.21, 4.6, 22.27], [-7.2, 0.78, 22.31], [-8.4, 6.65, 22.64], [-4.81, 2.62, 22.38], [-5.61, 7.35, 23.08], [-9.05, 3.47, 23.36], [-7.7, 1.06, 24.29], [-6.56, 4.7, 24.59], [-7.17, 1.86, 25.12], [-8.37, 5.33, 25.73], [-9.49, 7.35, 25.0], [-9.57, 3.61, 25.33], [-5.9, 2.02, 25.18], [-7.1, 5.47, 25.45], [-7.93, 2.49, 25.96], [-6.44, 6.43, 25.98], [-2.84, 5.86, 7.26], [-1.47, 2.17, 7.4], [-2.32, 6.81, 7.91], [-3.58, 2.72, 7.93], [-14.36, 4.79, 8.05], [-14.36, 1.05, 8.17], [-1.02, 6.94, 7.94], [-2.3, 2.84, 8.09], [-3.05, 7.63, 8.6], [-1.87, 3.7, 8.96], [-0.49, 1.31, 10.1], [-4.03, 5.15, 10.25], [-14.38, 2.21, 10.86], [-1.27, 5.79, 10.86], [-2.42, 0.21, 10.89], [-2.39, 4.05, 10.9], [-3.51, 2.31, 10.95], [-14.39, 5.87, 10.99], [-0.75, 2.96, 11.56], [-4.28, 6.71, 11.81], [-2.91, 4.35, 12.89], [-1.63, 0.5, 13.14], [-2.4, 5.22, 13.7], [-3.68, 1.14, 13.75], [-0.0, 3.23, 13.78], [0.0, 7.05, 13.78], [-1.12, 5.32, 13.81], [-2.4, 1.24, 13.87], [-3.17, 5.96, 14.42], [-1.89, 2.11, 14.67], [-0.51, 7.36, 15.75], [-4.03, 3.51, 16.0], [-0.0, 0.59, 16.56], [-1.28, 4.15, 16.61], [-2.4, 6.24, 16.64], [-2.4, 2.42, 16.64], [-3.52, 0.69, 16.67], [0.0, 4.25, 16.73], [-0.77, 1.33, 17.28], [-4.29, 5.12, 17.53], [-2.91, 2.74, 18.62], [-1.63, 6.53, 18.87], [-2.4, 3.61, 19.42], [-3.68, 7.17, 19.47], [-0.0, 1.61, 19.5], [0.0, 5.44, 19.5], [-1.12, 3.7, 19.53], [-2.4, 7.27, 19.59], [-3.17, 4.34, 20.14], [-1.89, 0.49, 20.39], [-0.5, 5.76, 21.51], [-4.06, 1.84, 21.71], [-0.03, 6.63, 22.31], [-1.28, 2.64, 22.45], [-2.42, 4.71, 22.29], [-2.37, 0.87, 22.32], [-3.54, 6.77, 22.52], [-14.4, 2.71, 22.54], [-0.83, 7.35, 23.02], [-4.28, 3.54, 23.11], [-2.82, 1.36, 24.35], [-1.58, 5.03, 24.93], [-2.39, 2.11, 25.27], [-3.77, 5.46, 25.07], [-4.63, 0.07, 25.2], [-4.83, 3.76, 24.98], [-1.13, 2.18, 25.55], [-2.56, 5.74, 25.35], [-3.27, 2.81, 25.94], [-2.33, 6.86, 25.97], [-12.44, 5.86, 7.26], [-11.07, 2.17, 7.4], [-11.92, 6.81, 7.91], [-13.18, 2.72, 7.93], [-9.56, 4.79, 8.05], [-9.56, 1.05, 8.17], [-10.62, 6.94, 7.94], [-11.9, 2.84, 8.09], [-12.65, 7.63, 8.6], [-11.46, 3.7, 8.96], [-10.09, 1.31, 10.1], [-13.63, 5.15, 10.25], [-9.58, 2.21, 10.86], [-10.87, 5.79, 10.86], [-12.02, 0.21, 10.89], [-11.99, 4.05, 10.9], [-13.11, 2.31, 10.95], [-9.6, 5.87, 10.99], [-10.35, 2.96, 11.56], [-13.88, 6.71, 11.81], [-12.51, 4.35, 12.89], [-11.23, 0.5, 13.14], [-12.0, 5.22, 13.7], [-13.28, 1.14, 13.75], [-9.6, 3.23, 13.78], [-9.6, 7.05, 13.78], [-10.72, 5.32, 13.81], [-12.0, 1.24, 13.87], [-12.77, 5.96, 14.42], [-11.49, 2.11, 14.67], [-10.11, 7.36, 15.75], [-13.63, 3.51, 16.0], [-9.6, 0.59, 16.56], [-10.88, 4.15, 16.61], [-12.0, 6.24, 16.64], [-12.0, 2.42, 16.64], [-13.12, 0.69, 16.67], [-9.6, 4.25, 16.73], [-10.37, 1.33, 17.28], [-13.89, 5.12, 17.53], [-12.51, 2.74, 18.62], [-11.23, 6.53, 18.87], [-12.0, 3.61, 19.42], [-13.28, 7.17, 19.47], [-9.6, 1.61, 19.5], [-9.6, 5.44, 19.5], [-10.72, 3.7, 19.53], [-12.0, 7.27, 19.59], [-12.77, 4.34, 20.14], [-11.49, 0.49, 20.39], [-10.06, 5.69, 21.5], [-13.66, 1.97, 21.81], [-9.66, 6.55, 22.33], [-10.89, 2.56, 22.5], [-12.01, 4.68, 22.4], [-12.04, 0.84, 22.34], [-13.16, 6.74, 22.48], [-9.61, 2.62, 22.56], [-10.5, 7.29, 22.97], [-13.87, 3.57, 23.36], [-12.6, 1.15, 24.41], [-11.08, 4.9, 24.98], [-12.05, 1.85, 25.3], [-13.2, 5.63, 25.49], [-0.12, 7.51, 25.22], [-14.28, 3.91, 25.31], [-10.78, 1.88, 25.48], [-11.85, 5.51, 25.89], [-12.8, 2.62, 26.08], [-11.41, 6.86, 26.2], [-11.5, 3.28, 37.54], [-13.66, 4.05, 36.09], [-14.39, 1.76, 34.43], [-13.66, 4.05, 32.78], [-14.37, 1.75, 31.15], [-13.66, 4.02, 29.47], [-14.34, 1.88, 27.92], [-8.62, 4.81, 37.54], [-10.78, 5.58, 36.09], [-11.51, 3.29, 34.43], [-10.79, 5.58, 32.78], [-11.5, 3.3, 31.15], [-10.82, 5.63, 29.61], [-11.59, 3.51, 27.81], [-10.06, 0.22, 37.54], [-12.22, 0.99, 36.09], [-12.95, 6.35, 34.43], [-12.23, 1.0, 32.78], [-12.98, 6.33, 31.15], [-12.25, 1.01, 29.5], [-12.79, 6.18, 27.76], [-4.3, 3.28, 37.54], [-6.46, 4.05, 36.09], [-7.19, 1.76, 34.43], [-6.47, 4.05, 32.78], [-7.21, 1.79, 31.1], [-6.49, 4.07, 29.44], [-7.34, 1.91, 28.01], [-5.74, 6.34, 37.54], [-7.9, 7.11, 36.09], [-8.63, 4.82, 34.43], [-7.91, 7.11, 32.78], [-8.62, 4.84, 31.17], [-8.0, 7.19, 29.47], [-8.77, 5.0, 28.07], [-7.18, 1.75, 37.54], [-9.34, 2.52, 36.09], [-10.07, 0.23, 34.43], [-9.35, 2.52, 32.78], [-10.09, 0.28, 31.15], [-9.42, 2.61, 29.45], [-10.39, 0.24, 27.97], [-1.42, 4.81, 37.54], [-3.58, 5.58, 36.09], [-4.31, 3.29, 34.43], [-3.59, 5.58, 32.78], [-4.31, 3.25, 31.13], [-3.57, 5.53, 29.48], [-4.07, 3.11, 28.01], [-2.86, 0.22, 37.54], [-5.02, 0.99, 36.09], [-5.75, 6.35, 34.43], [-5.03, 1.0, 32.78], [-5.75, 6.36, 31.14], [-5.02, 0.97, 29.39], [-5.86, 6.38, 28.1], [-12.94, 6.34, 37.54], [-0.71, 7.11, 36.09], [-1.43, 4.82, 34.43], [-0.71, 7.11, 32.78], [-1.42, 4.82, 31.16], [-0.65, 7.11, 29.43], [-1.41, 4.78, 28.12], [-14.38, 1.75, 37.54], [-2.14, 2.52, 36.09], [-2.87, 0.23, 34.43], [-2.15, 2.52, 32.78], [-2.85, 0.19, 31.15], [-2.11, 2.47, 29.54], [-2.71, 0.05, 28.03]], "relaxed_positions_A": [[-7.64, 5.86, 7.26], [-6.27, 2.17, 7.4], [-7.12, 6.81, 7.91], [-8.38, 2.72, 7.93], [-4.76, 4.79, 8.05], [-4.77, 1.05, 8.17], [-5.82, 6.94, 7.94], [-7.1, 2.84, 8.09], [-7.85, 7.63, 8.6], [-6.66, 3.7, 8.96], [-5.29, 1.31, 10.1], [-8.83, 5.15, 10.25], [-4.78, 2.21, 10.86], [-6.07, 5.79, 10.86], [-7.22, 0.21, 10.89], [-7.19, 4.05, 10.9], [-8.31, 2.31, 10.95], [-4.8, 5.87, 10.99], [-5.55, 2.96, 11.56], [-9.08, 6.71, 11.81], [-7.71, 4.35, 12.89], [-6.43, 0.5, 13.14], [-7.2, 5.22, 13.7], [-8.48, 1.14, 13.75], [-4.8, 3.23, 13.78], [-4.8, 7.05, 13.78], [-5.92, 5.32, 13.81], [-7.2, 1.24, 13.87], [-7.97, 5.96, 14.42], [-6.69, 2.11, 14.67], [-5.31, 7.36, 15.75], [-8.83, 3.51, 16.0], [-4.8, 0.59, 16.56], [-6.08, 4.15, 16.61], [-7.2, 6.24, 16.64], [-7.2, 2.42, 16.64], [-8.32, 0.69, 16.67], [-4.8, 4.25, 16.73], [-5.57, 1.33, 17.28], [-9.09, 5.12, 17.53], [-7.71, 2.74, 18.62], [-6.43, 6.53, 18.87], [-7.2, 3.61, 19.42], [-8.48, 7.17, 19.47], [-4.8, 1.61, 19.5], [-4.8, 5.44, 19.5], [-5.92, 3.7, 19.53], [-7.2, 7.27, 19.59], [-7.97, 4.34, 20.14], [-6.69, 0.49, 20.39], [-5.31, 5.77, 21.48], [-8.88, 1.9, 21.76], [-4.82, 6.63, 22.29], [-6.11, 2.5, 22.24], [-7.19, 4.58, 22.33], [-7.23, 0.76, 22.35], [-8.38, 6.64, 22.49], [-4.84, 2.61, 22.36], [-5.59, 7.33, 23.03], [-9.07, 3.48, 23.33], [-7.77, 0.98, 24.29], [-6.55, 4.72, 24.57], [-7.19, 1.8, 25.08], [-8.35, 5.29, 25.76], [-9.6, 7.25, 25.05], [-9.58, 3.59, 25.35], [-5.92, 1.98, 25.05], [-7.1, 5.47, 25.44], [-7.92, 2.44, 25.94], [-6.44, 6.43, 25.97], [-2.84, 5.86, 7.26], [-1.47, 2.17, 7.4], [-2.32, 6.81, 7.91], [-3.58, 2.72, 7.93], [-14.36, 4.79, 8.05], [-14.36, 1.05, 8.17], [-1.02, 6.94, 7.94], [-2.3, 2.84, 8.09], [-3.05, 7.63, 8.6], [-1.87, 3.7, 8.96], [-0.49, 1.31, 10.1], [-4.03, 5.15, 10.25], [-14.38, 2.21, 10.86], [-1.27, 5.79, 10.86], [-2.42, 0.21, 10.89], [-2.39, 4.05, 10.9], [-3.51, 2.31, 10.95], [-14.39, 5.87, 10.99], [-0.75, 2.96, 11.56], [-4.28, 6.71, 11.81], [-2.91, 4.35, 12.89], [-1.63, 0.5, 13.14], [-2.4, 5.22, 13.7], [-3.68, 1.14, 13.75], [0.0, 3.23, 13.78], [0.0, 7.05, 13.78], [-1.12, 5.32, 13.81], [-2.4, 1.24, 13.87], [-3.17, 5.96, 14.42], [-1.89, 2.11, 14.67], [-0.51, 7.36, 15.75], [-4.03, 3.51, 16.0], [0.0, 0.59, 16.56], [-1.28, 4.15, 16.61], [-2.4, 6.24, 16.64], [-2.4, 2.42, 16.64], [-3.52, 0.69, 16.67], [0.0, 4.25, 16.73], [-0.77, 1.33, 17.28], [-4.29, 5.12, 17.53], [-2.91, 2.74, 18.62], [-1.63, 6.53, 18.87], [-2.4, 3.61, 19.42], [-3.68, 7.17, 19.47], [0.0, 1.61, 19.5], [0.0, 5.44, 19.5], [-1.12, 3.7, 19.53], [-2.4, 7.27, 19.59], [-3.17, 4.34, 20.14], [-1.89, 0.49, 20.39], [-0.56, 5.77, 21.48], [-4.05, 1.85, 21.69], [-0.05, 6.63, 22.27], [-1.29, 2.64, 22.38], [-2.43, 4.69, 22.41], [-2.39, 0.87, 22.35], [-3.54, 6.77, 22.4], [-14.41, 2.71, 22.48], [-0.81, 7.37, 23.0], [-4.34, 3.51, 23.12], [-2.86, 1.31, 24.3], [-1.55, 5.05, 24.72], [-2.39, 2.09, 25.2], [-3.74, 5.46, 24.94], [-4.63, 0.04, 25.2], [-4.86, 3.74, 25.05], [-1.12, 2.14, 25.42], [-2.52, 5.74, 25.22], [-3.23, 2.8, 25.88], [-2.27, 6.8, 25.91], [-12.44, 5.86, 7.26], [-11.07, 2.17, 7.4], [-11.92, 6.81, 7.91], [-13.18, 2.72, 7.93], [-9.56, 4.79, 8.05], [-9.56, 1.05, 8.17], [-10.62, 6.94, 7.94], [-11.9, 2.84, 8.09], [-12.65, 7.63, 8.6], [-11.46, 3.7, 8.96], [-10.09, 1.31, 10.1], [-13.63, 5.15, 10.25], [-9.58, 2.21, 10.86], [-10.87, 5.79, 10.86], [-12.02, 0.21, 10.89], [-11.99, 4.05, 10.9], [-13.11, 2.31, 10.95], [-9.6, 5.87, 10.99], [-10.35, 2.96, 11.56], [-13.88, 6.71, 11.81], [-12.51, 4.35, 12.89], [-11.23, 0.5, 13.14], [-12.0, 5.22, 13.7], [-13.28, 1.14, 13.75], [-9.6, 3.23, 13.78], [-9.6, 7.05, 13.78], [-10.72, 5.32, 13.81], [-12.0, 1.24, 13.87], [-12.77, 5.96, 14.42], [-11.49, 2.11, 14.67], [-10.11, 7.36, 15.75], [-13.63, 3.51, 16.0], [-9.6, 0.59, 16.56], [-10.88, 4.15, 16.61], [-12.0, 6.24, 16.64], [-12.0, 2.42, 16.64], [-13.12, 0.69, 16.67], [-9.6, 4.25, 16.73], [-10.37, 1.33, 17.28], [-13.89, 5.12, 17.53], [-12.51, 2.74, 18.62], [-11.23, 6.53, 18.87], [-12.0, 3.61, 19.42], [-13.28, 7.17, 19.47], [-9.6, 1.61, 19.5], [-9.6, 5.44, 19.5], [-10.72, 3.7, 19.53], [-12.0, 7.27, 19.59], [-12.77, 4.34, 20.14], [-11.49, 0.49, 20.39], [-10.12, 5.68, 21.47], [-13.66, 1.95, 21.75], [-9.65, 6.56, 22.26], [-10.9, 2.59, 22.44], [-11.96, 4.75, 22.67], [-12.05, 0.85, 22.36], [-13.17, 6.74, 22.38], [-9.62, 2.64, 22.51], [-10.45, 7.32, 22.91], [-13.88, 3.55, 23.3], [-12.61, 1.16, 24.34], [-10.97, 5.04, 24.9], [-12.02, 1.88, 25.19], [-13.15, 5.54, 25.35], [-0.02, 7.48, 25.2], [-14.3, 3.88, 25.32], [-10.73, 1.86, 25.33], [-11.86, 5.47, 25.88], [-12.72, 2.66, 25.97], [-11.52, 6.91, 26.23], [-11.5, 3.26, 37.58], [-13.66, 4.03, 36.13], [-14.38, 1.75, 34.48], [-13.66, 4.04, 32.83], [-14.36, 1.72, 31.21], [-13.62, 4.0, 29.55], [-14.35, 1.87, 28.03], [-8.62, 4.79, 37.58], [-10.78, 5.56, 36.13], [-11.5, 3.27, 34.48], [-10.78, 5.57, 32.83], [-11.5, 3.29, 31.2], [-10.81, 5.65, 29.65], [-11.59, 3.61, 27.82], [-10.06, 0.21, 37.58], [-12.22, 0.98, 36.13], [-12.94, 6.33, 34.48], [-12.22, 0.98, 32.83], [-12.96, 6.3, 31.19], [-12.24, 1.01, 29.56], [-12.73, 6.26, 27.85], [-4.3, 3.26, 37.58], [-6.46, 4.03, 36.13], [-7.18, 1.75, 34.48], [-6.46, 4.04, 32.83], [-7.19, 1.8, 31.16], [-6.46, 4.08, 29.48], [-7.37, 1.94, 28.07], [-5.74, 6.32, 37.58], [-7.9, 7.09, 36.13], [-8.62, 4.8, 34.48], [-7.9, 7.09, 32.83], [-8.62, 4.86, 31.22], [-8.0, 7.21, 29.51], [-8.8, 4.96, 28.08], [-7.18, 1.74, 37.58], [-9.34, 2.51, 36.13], [-10.06, 0.22, 34.48], [-9.34, 2.51, 32.83], [-10.08, 0.28, 31.19], [-9.41, 2.63, 29.54], [-10.42, 0.35, 27.98], [-1.42, 4.79, 37.58], [-3.58, 5.56, 36.13], [-4.3, 3.27, 34.48], [-3.58, 5.57, 32.83], [-4.31, 3.24, 31.17], [-3.59, 5.52, 29.55], [-4.03, 3.13, 28.03], [-2.86, 0.21, 37.58], [-5.02, 0.98, 36.13], [-5.74, 6.33, 34.48], [-5.02, 0.98, 32.83], [-5.75, 6.34, 31.16], [-5.03, 0.97, 29.45], [-5.89, 6.38, 28.12], [-12.94, 6.32, 37.58], [-0.7, 7.09, 36.13], [-1.42, 4.8, 34.48], [-0.7, 7.09, 32.83], [-1.41, 4.79, 31.24], [-0.65, 7.1, 29.54], [-1.38, 4.77, 28.23], [-14.38, 1.74, 37.58], [-2.14, 2.51, 36.13], [-2.86, 0.22, 34.48], [-2.14, 2.51, 32.83], [-2.87, 0.17, 31.2], [-2.12, 2.44, 29.6], [-2.68, -0.02, 28.04]], "largest_force_eV_per_A": 0.188}, "run_times": ["structure search with the learned potential PET-MAD and D3 (280 atoms): 1,343 s on 16 vCPUs (AMD EPYC).", "r²SCAN+rVV10 potentials and edges of a bulk crystal in our DFT code (10 atoms): 6 s on 16 vCPUs (AMD EPYC).", "HSE06 band edges of a bulk crystal in our DFT code (10 atoms): 7 s on 16 vCPUs (Intel Xeon).", "r²SCAN+rVV10 relaxation of a slab in our DFT code, 3 runs (70 to 280 atoms): 22 to 2,501 s each on 16 vCPUs (AMD EPYC, Intel Xeon).", "r²SCAN+rVV10 single point of a slab in our DFT code, 3 runs (70 to 280 atoms): 17 to 945 s each on 16 vCPUs (AMD EPYC, Intel Xeon)."]}